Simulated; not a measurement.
{"formula": "La4Zr3O12", "space_group": "P-1", "property": "band gap", "method": {"name": "HSE06, without phonons or spin–orbit coupling, but for the values that name the coupling", "program": "dft", "known_error": "In our tests on crystals other than halides to which it gave 4 to 6 eV, HSE06 missed 14 measured band gaps by 0.4 eV on average, nearly always too narrow, and 28 edges of absorption by as much, either way."}, "notes": ["HSE06's band edges were sought on its k-mesh, at points where the ground state's bands lie at or near their edges, and where its own levels pointed to a narrower gap. So a place that symmetry doesn't fix is usually taken from those bands, and is only rough.", "Coordinates of k are in the reciprocal axes of the conventional cell."], "caution": "The crystal's structure or ground state is in some doubt; see the notes after the results.", "values": {"band_gap_eV": 5.21, "gap_type": "indirect", "valence_top_at": "zone-boundary point k = (0, 0.5, −0.5)", "conduction_bottom_at": "Γ", "least_direct_gap_eV": 5.28, "least_direct_gap_at": "near k = (−0.25, 0.05, 0.08)", "band_gap_with_spin_orbit_eV": 5.21}, "structure": {"cell": {"a": 6.603, "b": 6.745, "c": 13.155, "alpha": 98.85, "beta": 98.51, "gamma": 99.38}, "sites": [["La", "2i", 0.1216, 0.1281, 0.3976], ["La", "2i", 0.1912, 0.3899, 0.682], ["La", "2i", 0.2148, 0.3927, 0.18], ["La", "2i", 0.3505, 0.7056, 0.9554], ["Zr", "2i", 0.1066, 0.1391, 0.9028], ["Zr", "2i", 0.3526, 0.6655, 0.4505], ["Zr", "2i", 0.4836, 0.9893, 0.7456], ["O", "2i", 0.0504, 0.841, 0.9585], ["O", "2i", 0.0573, 0.401, 0.846], ["O", "2i", 0.101, 0.8139, 0.4624], ["O", "2i", 0.1112, 0.4448, 0.3463], ["O", "2i", 0.1774, 0.0545, 0.7268], ["O", "2i", 0.202, 0.0204, 0.2027], ["O", "2i", 0.3104, 0.3812, 0.0177], ["O", "2i", 0.3351, 0.4184, 0.5297], ["O", "2i", 0.4103, 0.0664, 0.9011], ["O", "2i", 0.4247, 0.6902, 0.7808], ["O", "2i", 0.4393, 0.7185, 0.3053], ["O", "2i", 0.5003, 0.1353, 0.4067]], "relaxed_in": "r²SCAN", "starting_structure": "a guess, made by putting other elements into another crystal's structure, and relaxing or resizing it with learned potentials"}, "ground_state": {"method": "r²SCAN", "program": "dft", "energy_above_hull_meV_per_atom": 67, "band_gap_eV": 4.13, "magnetic_order": "none"}, "notes_on_the_results": {"notes": ["Spin–orbit coupling doesn't change the gap in r²SCAN on this structure, and so is taken not to change HSE06's.", "The remaining notes are on the crystal's structure and ground state.", "Another structure of this formula, one built by analogy with a form of Y₄Zr₃O₁₂, in space group P-1 too but with its atoms arranged differently, lies 26 meV per atom below the crystal."]}, "run_times": {"this_property": ["HSE06 single point with band energies (38 atoms, 12 k-points, bands at 8 k-points): 40 s on 16 vCPUs (AMD EPYC).", "r²SCAN+SOC single point with band energies (38 atoms, 18 k-points, with a search for the band edges over many further k-points): 59 s on 16 vCPUs (AMD EPYC).", "Together these used 26 vCPU-minutes.", "Of these, the runs added for a study of the band edges with spin–orbit coupling (methods run: r²SCAN+SOC) used 16 vCPU-minutes.", "A calculation may also rest on runs that weren't added for it."]}}